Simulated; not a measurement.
{"formula": "Tl2ZnBr8", "space_group": "C2/m", "property": "effective masses", "method": {"name": "r²SCAN+rVV10 without spin–orbit coupling or phonons, as the bare bands' conductivity masses, averaged over each edge's carriers at 300 K", "program": "The DFT code and BoltzTraP2 26.3.1", "known_error": "In our tests against HSE06 with spin–orbit coupling, r²SCAN's mean masses were 8% off for the electrons of 12 semiconductors and 13% off for the holes of nine, which were mostly too light."}, "notes": ["A carrier's mass is the harmonic mean over directions.", "The distance to the next band is the least at one k-point, among the states within 0.1 eV of the edge.", "Spin–orbit coupling on its heavy atoms can change the masses markedly.", "Coordinates of k are in the reciprocal axes of the conventional cell.", "The remaining notes are on the crystal's structure and ground state.", "The gap of a halide in r²SCAN+rVV10 is typically 25 to 35% too narrow, by our tests."], "caution": "Some of these results are doubtful; see the notes after them.", "structure": {"cell": {"a": 14.099, "b": 7.636, "c": 6.561, "beta": 90.68}, "sites": [["Zn", "2a", 0, 0, 0], ["Tl", "4i", 0.1674, 0, 0.5804], ["Br", "4i", 0.1726, 0, 0.1861], ["Br", "4i", 0.3392, 0, 0.7011], ["Br", "8j", 0.0644, 0.2427, 0.7626]], "relaxed_in": "r²SCAN+rVV10", "starting_structure": "a guess, made by putting other elements into a known structure and scaling its cell"}, "values": {"electron_mass_mₑ": 0.46, "electron_masses_by_direction_mₑ": {"at 2° from the normal to the bc plane": 0.33, "along b": 0.47, "at 2° from c": 0.73}, "electron_density_of_states_mass_mₑ": 0.44, "effective_density_of_conduction_states_at_300_K_per_cm3": 7.4e+18, "conduction_bottom_at": "Γ", "distance_to_the_next_conduction_band_eV": 0.44, "hole_mass_mₑ": 1.8, "hole_masses_by_direction_mₑ": {"along b": 0.7, "at 8° from the normal to the ab plane": 5.7, "at 8° from a": 8.6}, "hole_density_of_states_mass_mₑ": 3.9, "effective_density_of_valence_states_at_300_K_per_cm3": 1.9e+20, "valence_top_at": "near k = (0.34, 0, 0.02)", "distance_to_the_next_valence_band_eV": 0.0}, "ground_state": {"method": "r²SCAN+rVV10", "program": "dft", "energy_above_hull_meV_per_atom": 66, "magnetic_order": "none"}, "notes_on_the_results": {"notes": ["With spin–orbit coupling the valence top is at Γ, so the holes' masses may differ from these.", "The remaining notes are on the crystal's structure and ground state.", "The crystal's relaxation moved far from the starting structure."]}, "run_times": {"this_property": ["r²SCAN+rVV10 single point with band energies, 6 runs (11 atoms, 30 k-points): from 14 s (bands at 48 k-points) to 26 s (bands at 320 k-points) on 16 vCPUs (Intel Xeon), summing to 2.1 min.", "r²SCAN+rVV10 single point with band energies (11 atoms, 30 k-points, bands at 1 k-point): 13 s on 4 vCPUs (Intel Xeon).", "BoltzTraP2, band interpolation and Boltzmann transport (11 atoms, 8 bands, 641 irreducible k-points): 22 s on 4 vCPUs (AMD EPYC).", "Together these used 37 vCPU-minutes."]}}